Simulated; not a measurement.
{"formula": "FrPtSb", "space_group": "P2_1/c", "property": "relaxed structure and formation energy", "method": {"name": "r²SCAN+rVV10", "program": "our DFT code", "known_error": "On compounds with a large volume per atom in our tests, it missed measured formation enthalpies by 0.06 eV per atom and volumes by 1.7% on average."}, "notes": ["A learned potential took the relaxation's first steps, and DFT finished it. No distortion of lower symmetry was looked for, except any that an order of spins or orbitals brings, so the crystal may be unstable against one.", "The values with spin–orbit coupling rest on a further run, with no atom moved. All the others leave it out. In our tests on six compounds, our DFT code and VASP differed by 0.01 eV per atom on average in the coupling's effect on the formation energy.", "The hull is built from a list of measured and predicted phases of these elements, in the same method. Most of those were relaxed by a learned potential and then loosely by DFT, which in a few left the potential's cell as it was.", "The states at the Fermi level are averaged over about 0.1 eV.", "Our list of phases has no other structure of this formula, so none was compared.", "Nearly all the compounds of Fr from which the hull is built are copies of like elements' compounds, so a missing competing phase is likelier than usual.", "Francium has no stable isotope, so this crystal is radioactive."], "structure": {"cell": {"a": 7.669, "b": 7.491, "c": 8.121, "beta": 116.12}, "sites": [["Fr", "4e", 0.1675, 0.1385, 0.3985], ["Pt", "4e", 0.4399, 0.6159, 0.3389], ["Sb", "4e", 0.3158, 0.6442, 0.5865]], "relaxed_in": "r²SCAN+rVV10", "before_relaxation": {"source": "a guess, made by putting other elements into another crystal's structure, with its cell estimated from like compounds, by learned potentials and a fit to DFT's volumes", "space_group": "P2_1/c", "cell": {"a": 7.766, "b": 7.643, "c": 8.357, "beta": 116.99}, "sites": [["Fr", "4e", 0.1672, 0.127, 0.3891], ["Pt", "4e", 0.438, 0.6148, 0.3454], ["Sb", "4e", 0.3254, 0.6485, 0.5954]]}}, "values": {"formation_energy_eV_per_atom": -0.527, "energy_above_hull_meV_per_atom": 0, "band_gap_eV": 0.0, "states_at_fermi_level_per_eV_per_atom": 0.25, "unenhanced_sommerfeld_coefficient_mJ_per_K2_per_mol_of_atoms": 0.6, "density_g_per_cm3": 8.56, "volume_Å3_per_atom": 34.91, "magnetic_order": "none", "formation_energy_with_spin_orbit_eV_per_atom": -0.503, "band_gap_with_spin_orbit_eV": 0.0, "states_at_fermi_level_with_spin_orbit_per_eV_per_atom": 0.27, "dimensions_of_bonding": 3, "is_polar": false, "nearest_neighbours_Å": {"Pt–Sb": 2.57, "Fr–Pt": 3.37}, "neighbours": {"Fr": "5 Pt at 3.37 to 4.28 Å, 7 Sb at 3.84 to 4.31 Å and 1 Fr at 4.17 Å", "Pt": "3 Sb (1 at 2.57 and 2 at 2.58 Å), 1 Pt at 2.93 Å and 5 Fr at 3.37 to 4.28 Å [2 more Pt at 4.26 Å]", "Sb": "3 Pt (1 at 2.57 and 2 at 2.58 Å) and 5 Fr at 3.84 to 4.10 Å [2 more Fr at 4.24 to 4.31 Å]"}, "lowest_mixture_of_other_formulas": [{"formula": "Fr2PtSb2", "space_group": "Cmcm", "share_of_atoms": 0.5, "formation_energy_eV_per_atom": -0.563, "structure_is_by_analogy": true}, {"formula": "FrPt2Sb2", "space_group": "C2/m", "share_of_atoms": 0.333, "formation_energy_eV_per_atom": -0.519, "structure_is_by_analogy": true}, {"formula": "Fr2Pt3", "space_group": "R-3m", "share_of_atoms": 0.167, "formation_energy_eV_per_atom": -0.19, "structure_is_by_analogy": true}], "energy_above_that_mixture_meV_per_atom": -41}, "notes_on_the_results": {"notes": ["The formation energy is relative to bcc Fr (a calculated form, as the solid has never been made), fcc Pt and rhombohedral Sb.", "The relaxed crystal is itself among the listed phases, one built by analogy with a form of CsPtSb.", "No lower state came from starting with parallel spins.", "It has no gap, as the valence and conduction bands overlap, by at least 0.35 eV.", "With spin–orbit coupling it has no gap, as the valence and conduction bands overlap by at least 0.32 eV. Without it there is none, as they overlap by at least 0.35 eV. The two overlaps come from different k-points, so a change in them needn't all be the coupling's."]}, "run_times": {"relaxation_and_ground_state": ["The learned potential PET-MAD, first guess at the structure, which DFT may not use (12 atoms): 12 s on 4 vCPUs (Intel Xeon).", "Our DFT code, r²SCAN+rVV10 single point (12 atoms, 3×3×3 k-mesh, spin-polarised): 2.4 min on 4 vCPUs (Intel Xeon).", "Our DFT code, r²SCAN+rVV10 single point, 4 runs (12 atoms): from 20 s (90 k-points, light settings) to 84 s (90 k-points, spin-polarised, light settings) on 16 vCPUs (Intel Xeon), summing to 3.7 min.", "Our DFT code, r²SCAN+rVV10 relaxation (12 atoms, 90 k-points, 8 steps): 3.4 min on 16 vCPUs (Intel Xeon).", "Our DFT code, r²SCAN+rVV10 single point with band energies, 3 runs (12 atoms, 120 k-points): from 50 s (bands at 62 k-points) to 85 s (bands at 198 k-points) on 16 vCPUs (Intel Xeon), summing to 3.1 min.", "Our DFT code, r²SCAN+rVV10 single point with density of states (12 atoms, 48 k-points, 384-point k-mesh for the density of states): 57 s on 16 vCPUs (Intel Xeon).", "Our DFT code, r²SCAN+rVV10+SOC single point with density of states (12 atoms, 48 k-points, 384-point k-mesh for the density of states): 15 min on 16 vCPUs (Intel Xeon).", "Our DFT code, r²SCAN+rVV10+SOC single point with band energies (12 atoms, 48 k-points, bands at 14 k-points): 2.5 min on 16 vCPUs (Intel Xeon).", "Together these used 7.7 vCPU-hours."]}}